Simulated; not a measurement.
{"material": "F-43m GaAs(111)B on R-3m TlBiS₂(0001)", "family": "junctions of semiconductors and insulators", "design": {"substrate": "TlBiS2", "film": "GaAs", "fit": 1}, "method": "One abrupt interface between two stoichiometric slabs in vacuum, at 0 K, with the film strained to the substrate. Indices are on the axes of each space group's standard setting. Each crystal was relaxed beforehand in r²SCAN+rVV10 in VASP. The learned potential PET-MAD ranked its faces and endings, and with D3 chose the arrangement, and but for magnetic metals and some other magnets set the film's thinning and inner displacements and each slab's far face, which DFT holds as they are. r²SCAN+rVV10 in our DFT code (PAW, 480 eV, dipole correction) relaxed up to 6 Å on each side of the interface, and the same atoms of each slab alone, for up to three pairs of endings. The values are those of the pair with the highest work of separation less the cost of its two cuts, which is the potential's less what the bare slabs gain in DFT. Band edges are those of the unstrained bulk crystals in HSE06, plus any spin–orbit shift, lined up by the atoms' potentials in each slab's middle, and followed to the interface along any field there. The spin–orbit shifts of TlBiS₂ are HSE06's own, on that build. They're how far the whole zone's edges move, against the mean potential, when the coupling is turned on. The spin–orbit shifts of GaAs are from r²SCAN in VASP.", "check_against_measurements": {"summary": "The valence offsets were compared with published measurements on 103 pairs, whatever face was measured, and the conduction offsets on 40, many of them derived from measured gaps. They were 0.91 and 0.93 eV off (root mean square). Half of the valence offsets were within 0.38 eV, but 19 missed by over 1 eV, and the worst by 3.9 eV. Sorted afterwards, those with a face that is said to be made neutral by a partly filled plane, or with a warning of a field, did no better than predicting no change, and those with a gap of over 6 eV were about 1.2 eV off. The work and the dipole are unchecked. About a fifth of the library was added after this comparison: most of its magnets, ordered alloys and semimetals, every crystal of over 24 atoms, and those with Pr, Nd or a noble gas.", "properties": {"valence offset": {"bar": "missed, with a mean error in a change of 0.92 eV, against a bar of 0.35 and 1.76 for predicting no change", "least_change_taken_as_resolved": "0.95 eV"}, "conduction offset": {"bar": "missed, with a mean error in a change of 0.70 eV, against a bar of 0.35 and 1.42 for predicting no change", "least_change_taken_as_resolved": "0.95 eV"}}}, "known_limit": "Our DFT code often warns that a k-mesh, which is shifted off Γ, lacks the crystal's symmetry. For 107 bulk crystals with that warning, the HSE06 gaps were within 0.1 eV of VASP's. Its effect on the slabs is untested.", "warnings": ["Nothing tests how far the two crystals would react in time, or whether this interface could be grown. Other faces, endings or oxygen contents can give very different values."], "caution": "Some of these results are doubtful; see the notes after them.", "substrate": {"formula": "TlBiS2", "space_group": "R-3m", "lattice_lengths_A": [4.101, 4.101, 22.053], "face": "(0001)", "cells_in_the_ending": 2, "outer_planes_before_relaxing": "Tl, S₂ at 2.1 Å", "on_the_relaxed_bare_face": "each element's outermost atom lies at a depth of 0.0 Å for Tl, 1.8 Å for S and 3.3 Å for Bi", "hse06_gap_eV": 0.23, "r2scan_rvv10_gap_without_spin_orbit_coupling_eV": 0.58, "spin_orbit_coupling_included": true, "bare_ionisation_energy_eV": 4.29, "bare_electron_affinity_eV": 4.06}, "film": {"formula": "GaAs", "space_group": "F-43m", "lattice_lengths_A": [5.65, 5.65, 5.65], "face": "(111)B", "cells_in_the_ending": 4, "outer_planes_before_relaxing": "Ga, As₄ at 2.4 Å", "on_the_relaxed_bare_face": "each element's outermost atom lies at a depth of 0.0 Å for Ga and 0.9 Å for As", "note": "The lattice lengths are the unstrained crystal's, and the bare levels the strained film's.", "hse06_gap_eV": 1.31, "r2scan_rvv10_gap_without_spin_orbit_coupling_eV": 1.02, "spin_orbit_coupling_included": true, "bare_ionisation_energy_eV": 4.95, "bare_electron_affinity_eV": 3.64}, "fit": "4 cells of GaAs(111)B on 4 of TlBiS₂(0001), with [1-10] along [1-210], in 58.2 Å² and 104 atoms; the film is strained by +2.6% and +2.6% in the plane and −1.0% along its normal", "values": {"valence_offset_eV": null, "conduction_offset_eV": null, "work_of_separation_J_per_m2": 0.6, "shortest_distance_across_A": 2.36, "interface_dipole_eV": null, "alignment": null}, "standard_errors": {"valence_offset_eV": null, "conduction_offset_eV": null, "interface_dipole_eV": null}, "definitions": {"valence_offset_eV": "The film's valence edge less the substrate's.", "conduction_offset_eV": "The film's conduction edge less the substrate's.", "work_of_separation_J_per_m2": "The energy to part the interface into two relaxed slabs, with the film still strained.", "shortest_distance_across_A": "The shortest distance between an atom of the substrate and one of the film.", "interface_dipole_eV": "How far joining raises the film's levels against the substrate's, from where a common vacuum level puts them.", "standard_errors": "Rough allowances for tied endings, a field in a slab, charge in r²SCAN's bands or a semimetal's gap on the k-mesh. They aren't statistical, and leave out the method's own error."}, "search": ["the learned potential PET-MAD, with D3's dispersion, relaxed 32 placings of 2 pairs of endings, and has a work of separation of 0.71 J/m² for this one", "TlBiS₂(0001) is made neutral by a partly filled outer plane, and ends, before relaxing and in 2 cells of its face, in Tl, S₂ at 2.1 Å", "GaAs(111)B is made neutral by a partly filled outer plane, and ends, before relaxing and in 4 cells of its face, in Ga, As₄ at 2.4 Å"], "other_endings": null, "bonding": "shortest distance across 2.36 Å (Ga–S, the film's atom first); contacts within 1.17 times their covalent radii and 0.7 Å of both atoms' shortest: Ga–S 5.2 per nm² at 2.36–2.42 Å, As–Tl 5.2 per nm² at 2.91–3.04 Å", "structure": {"cell_A": [[-8.201, 0.0, 0.0], [4.101, -7.102, 0.0], [0.0, 0.0, 57.6]], "symbols": "Tl S S Bi Bi S S Tl Tl S S Bi Bi S S Tl Tl S S Bi Bi S S Tl Tl S S Bi Bi S S Tl Tl S S Bi Bi S S Tl Tl S S Bi Bi S S Tl Ga Ga Ga As As As As Ga Ga Ga Ga As As As As Ga Ga Ga Ga As As As As Ga Ga Ga Ga As As As As Ga Ga Ga Ga As As As As Ga Ga Ga Ga As As As As Ga Ga Ga Ga As As As As Ga", "substrate_atoms": 48, "positions_from_the_learned_potential_A": [[-2.1, -3.58, 7.12], [-4.05, -4.7, 9.02], [-2.12, -1.22, 8.97], [-0.01, -2.37, 10.56], [-4.12, -2.37, 10.55], [-1.99, -3.51, 12.14], [1.98, -3.59, 12.11], [-2.05, -1.18, 14.24], [-4.1, -4.73, 14.24], [-4.1, -2.37, 16.35], [-0.0, -2.37, 16.35], [-6.15, -3.55, 17.92], [-2.05, -3.55, 17.92], [-2.05, -1.18, 19.49], [-4.1, -4.73, 19.49], [-0.0, -2.37, 21.59], [-4.1, -2.37, 21.59], [-1.89, -3.62, 23.91], [-0.04, -0.03, 23.77], [-4.11, -4.77, 25.45], [-2.01, -1.16, 25.39], [0.03, -2.07, 27.12], [-4.19, -2.42, 26.83], [-2.67, -1.51, 29.02], [-4.15, -0.03, 7.12], [-6.1, -1.15, 9.02], [-0.07, -4.77, 8.97], [2.04, -5.92, 10.56], [-2.07, -5.92, 10.55], [0.07, -7.06, 12.14], [-0.07, -0.03, 12.11], [-0.0, -4.73, 14.24], [-6.15, -1.18, 14.24], [-2.05, -5.92, 16.35], [2.05, -5.92, 16.35], [-8.2, -0.0, 17.92], [-4.1, -0.0, 17.92], [0.0, -4.73, 19.49], [-6.15, -1.18, 19.49], [2.05, -5.92, 21.59], [-2.05, -5.92, 21.59], [0.02, -6.94, 23.9], [1.92, -3.63, 23.89], [-6.18, -1.18, 25.45], [0.03, -4.73, 25.3], [2.33, -6.04, 27.12], [-2.31, -6.08, 27.13], [-0.09, -4.77, 28.95], [2.12, -5.87, 50.48], [-2.31, -5.87, 50.48], [-4.2, -2.6, 50.48], [-1.94, -3.47, 50.4], [1.74, -3.47, 50.4], [-0.09, -0.29, 50.4], [-4.19, -0.04, 50.35], [1.96, -3.59, 47.92], [-2.14, -3.59, 47.91], [-4.19, -0.04, 47.85], [-0.09, -0.04, 47.92], [-2.14, -1.23, 47.09], [-6.24, -1.23, 47.09], [-4.19, -4.78, 47.09], [-0.09, -4.77, 47.09], [-6.24, -1.22, 44.65], [-2.14, -1.22, 44.65], [-0.09, -4.77, 44.65], [-4.19, -4.77, 44.65], [1.96, -5.96, 43.87], [-2.14, -5.96, 43.87], [-4.19, -2.41, 43.87], [-0.09, -2.41, 43.87], [-2.14, -5.96, 41.42], [1.96, -5.96, 41.42], [-0.09, -2.41, 41.42], [-4.19, -2.41, 41.42], [1.96, -3.59, 40.64], [-2.14, -3.59, 40.64], [-4.19, -0.04, 40.64], [-0.09, -0.04, 40.64], [-2.14, -3.59, 38.19], [1.96, -3.59, 38.19], [-0.09, -0.04, 38.19], [-4.19, -0.04, 38.19], [-6.24, -1.22, 37.41], [-2.14, -1.22, 37.41], [-0.09, -4.77, 37.41], [-4.19, -4.77, 37.41], [-2.14, -1.22, 34.96], [-6.24, -1.22, 34.96], [-4.19, -4.77, 34.96], [-0.09, -4.77, 34.96], [-2.16, -5.97, 34.18], [1.98, -5.96, 34.18], [-0.08, -2.39, 34.17], [-4.19, -2.41, 34.24], [1.92, -5.87, 31.72], [-2.16, -5.97, 31.72], [-4.24, -2.44, 31.82], [-0.03, -2.49, 31.71], [-2.15, -3.61, 30.97], [2.01, -3.57, 30.79], [-0.1, -0.05, 30.83], [-4.21, -0.04, 30.98], [-4.08, -7.1, 28.34]], "relaxed_positions_A": [[-2.1, -3.58, 7.12], [-4.05, -4.7, 9.02], [-2.12, -1.22, 8.97], [-0.01, -2.37, 10.56], [-4.12, -2.37, 10.55], [-1.99, -3.51, 12.14], [1.98, -3.59, 12.11], [-2.05, -1.18, 14.24], [-4.1, -4.73, 14.24], [-4.1, -2.37, 16.35], [0.0, -2.37, 16.35], [-6.15, -3.55, 17.92], [-2.05, -3.55, 17.92], [-2.05, -1.18, 19.49], [-4.1, -4.73, 19.49], [0.0, -2.37, 21.59], [-4.1, -2.37, 21.59], [-1.9, -3.59, 23.81], [-0.05, -0.05, 23.66], [-4.1, -4.79, 25.39], [-2.01, -1.17, 25.35], [0.04, -2.07, 27.06], [-4.2, -2.44, 26.73], [-2.66, -1.53, 28.95], [-4.15, -0.03, 7.12], [-6.1, -1.15, 9.02], [-0.07, -4.77, 8.97], [2.04, -5.92, 10.56], [-2.07, -5.92, 10.55], [0.07, -7.06, 12.14], [-0.07, -0.03, 12.11], [0.0, -4.73, 14.24], [-6.15, -1.18, 14.24], [-2.05, -5.92, 16.35], [2.05, -5.92, 16.35], [-8.2, 0.0, 17.92], [-4.1, 0.0, 17.92], [0.0, -4.73, 19.49], [-6.15, -1.18, 19.49], [2.05, -5.92, 21.59], [-2.05, -5.92, 21.59], [0.03, -6.97, 23.81], [1.95, -3.61, 23.83], [-6.19, -1.18, 25.38], [0.02, -4.73, 25.22], [2.34, -6.03, 27.05], [-2.31, -6.07, 27.08], [-0.07, -4.77, 28.85], [2.11, -5.86, 50.43], [-2.31, -5.86, 50.43], [-4.2, -2.58, 50.43], [-1.94, -3.46, 50.36], [1.74, -3.46, 50.36], [-0.1, -0.28, 50.36], [-4.2, -0.03, 50.3], [1.95, -3.58, 47.87], [-2.14, -3.58, 47.87], [-4.2, -0.03, 47.81], [-0.1, -0.03, 47.87], [-2.14, -1.21, 47.05], [-6.25, -1.21, 47.05], [-4.2, -4.76, 47.05], [-0.1, -4.76, 47.05], [-6.25, -1.21, 44.61], [-2.15, -1.21, 44.61], [-0.1, -4.76, 44.61], [-4.2, -4.76, 44.61], [1.96, -5.95, 43.83], [-2.15, -5.95, 43.83], [-4.2, -2.4, 43.83], [-0.1, -2.4, 43.83], [-2.15, -5.95, 41.38], [1.95, -5.95, 41.38], [-0.1, -2.4, 41.38], [-4.2, -2.4, 41.38], [1.96, -3.58, 40.6], [-2.15, -3.58, 40.6], [-4.2, -0.03, 40.6], [-0.1, -0.03, 40.6], [-2.15, -3.58, 38.15], [1.95, -3.58, 38.15], [-0.1, -0.03, 38.15], [-4.2, -0.03, 38.15], [-6.25, -1.21, 37.37], [-2.15, -1.21, 37.37], [-0.1, -4.76, 37.37], [-4.2, -4.76, 37.37], [-2.15, -1.21, 34.92], [-6.25, -1.21, 34.92], [-4.2, -4.76, 34.92], [-0.1, -4.76, 34.92], [-2.16, -5.96, 34.14], [1.98, -5.95, 34.13], [-0.09, -2.38, 34.13], [-4.2, -2.4, 34.19], [1.92, -5.86, 31.67], [-2.15, -5.96, 31.67], [-4.24, -2.44, 31.76], [-0.02, -2.5, 31.67], [-2.15, -3.6, 30.92], [2.01, -3.57, 30.72], [-0.09, -0.05, 30.78], [-4.2, -0.04, 30.92], [-4.07, -7.09, 28.29]], "largest_force_eV_per_A": 0.013}, "notes_on_the_results": {"warnings": ["TlBiS₂'s bare levels, and so the dipole, are those of its partly filled plane, and may be far from a real surface's. So may the line-up, where the crystals hardly bond.", "Spin–orbit coupling may close or invert TlBiS₂'s gap, so its edges may be out by a few tenths of an eV.", "The slab of GaAs carries a field. The values are less sure for that.", "GaAs's bare levels, and so the dipole, are those of its partly filled plane, and may be far from a real surface's. So may the line-up, where the crystals hardly bond.", "The joined cell has rearranged, moving an atom of Tl in TlBiS₂ by 2.3 Å, and another search could end elsewhere.", "Alone, the slab of GaAs has rearranged, moving an atom of Ga by 2.7 Å. Its bare levels are that slab's, and the work is measured against it.", "The comparison with measurements had no search of the whole zone, and took every spin–orbit shift from r²SCAN, so it doesn't test how the edges of TlBiS₂ are found here."], "why_null": "Values of valence_offset_eV, conduction_offset_eV, interface_dipole_eV, alignment and other_endings that aren't known to be sound are left out."}, "run_times": ["structure search with the learned potential PET-MAD and D3 (104 atoms): 259 s on 16 vCPUs (AMD EPYC).", "r²SCAN+rVV10 potentials and edges of a bulk crystal in our DFT code, 2 runs (2 to 4 atoms): 7 to 9 s each on 16 vCPUs (Intel Xeon).", "HSE06 band edges of a bulk crystal in our DFT code, 2 runs (2 to 4 atoms): 9 to 11 s each on 16 vCPUs (Intel Xeon).", "r²SCAN+rVV10 relaxation of a slab in our DFT code, 5 runs (48 to 104 atoms): 24 to 198 s each on 16 vCPUs (AMD EPYC, Intel Xeon).", "r²SCAN+rVV10 single point of a slab in our DFT code, 5 runs (48 to 104 atoms): 25 to 403 s each on 16 vCPUs (AMD EPYC, Intel Xeon).", "HSE06 band edges of TlBiS₂, at listed points and over the zone, in our DFT code (4 atoms): 13 s on 16 vCPUs (AMD EPYC).", "HSE06 band edges of TlBiS₂ over the zone, without and with spin–orbit coupling, each started from r²SCAN, in our DFT code (4 atoms): 46 s on 16 vCPUs (Intel Xeon).", "HSE06 band edges of GaAs, at listed points and over the zone, in our DFT code (2 atoms): 12 s on 16 vCPUs (AMD EPYC)."]}